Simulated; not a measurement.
{"subject": "Diffusion of Ti in place of Si, with one Si vacancy, along the (110) twin boundary of NiSi (MnP type)", "series": ["Vacancies, alone or with a guest, diffusing along the (110) twin boundary of NiSi (MnP type), in which the moving element changes", "Diffusion of Ti in place of Si, with one Si vacancy, along grain boundaries of NiSi (MnP type), in which the boundary changes"], "method": "Plane-wave PAW r²SCAN, at a cutoff of 480 eV, with no spin–orbit coupling, zero-point energy, tunnelling or entropy. The periodic cell has 144 sites and one defect, 8.3 Å from its images. Its size is fixed, as are the atoms at its second boundary, 12.5 Å away. The perfect crystal's cell has 96 sites, and meshes that are about as dense. A learned potential proposed the defect's forms and the hops between them, some of several atoms at once, within about 4.5 Å of the boundary. An optimiser of ours then relaxed on r²SCAN's forces the forms that might be lowest, and the forms and saddles of the lowest routes, aiming at 0.03 eV/Å, on 6 k-points and with a Gaussian smearing of 0.25 eV. Those runs had no spin. It passed by those of the host's hops that the potential, corrected by the case's DFT results, put about 0.3 eV or more under their route's top. Hops in which atoms pass from site to site in a ring round the cell, or that take an antisite about half its width from the rest of the defect, were left out. Each relaxed hop was traced from end to end, in steps that move no atom by more than about 1 Å, so a short one may have no points but its ends and its top. No frequencies were calculated. Each energy is a single point on 36 k-points, with a search for lower electronic states, extrapolated from a smearing of 0.15 eV. There the program solves a few k-points and interpolates to the rest, and the search's trials take a coarser mesh. The other methods are such single points on r²SCAN's deciding structures, on 36 k-points, scaled to their own volume of NiSi: PBEsol (360 eV, lengths × 0.9978) and RPBE (360 eV, lengths × 1.0162). Lengths, charges and moments are r²SCAN's. A route is a chain of hops that carries Ti on without end, at least partly along the named direction, and its migration barrier is its highest point over that defect's lowest form. A guest and its vacancy or extra atom travel together, within about half the cell's width, so routes on which they part are left out. Of the host's atoms only Si was sent from site to site, so forms and routes with antisites weren't sought, though any that turned up count. They could raise or lower the barrier. Each migration barrier counts from the lowest state in its own cell, so where the boundary binds the mover it can have a higher one than the crystal and still carry more.", "known_errors": "In random cases without a gap, a second search, twice as hard and on another potential, changed the easiest direction's value by 0.03 eV on average (2% of the mean value), and by over 0.1 eV in 4 of 32, and the other direction's by 0.02 eV on average (1% of the mean value), and by over 0.1 eV in 3 of 32. In tests, mostly of metals' grain boundaries, a new search in a cell of about twice the area changed the easiest direction's value by 0.15 eV on average (8% of the mean value), and by over 0.1 eV in 7 of 12, and the other direction's by 0.13 eV on average (6% of the mean value), and by over 0.1 eV in 3 of 11. One ordered boundary or interface at 0 K isn't a real one, which is more disordered and has many routes. ", "lab_check": "Too few measurements could be compared to pass or fail our migration barriers in conducting compounds. The mean error of r²SCAN was 1.56 eV for 3 loosely measured activation energies of guests in films of TiN (205% of their size, with all of ours too high). Such measurements disagree widely, and a film may have open gaps between its grains.", "clean_boundary": {"method": "r²SCAN", "crystal": "MnP type", "disorientation_deg": 66.63, "energy_J_m2": 0.647, "excess_volume_A": -0.05, "work_of_separation_J_m2": 3.24, "roomiest_hole_radius_A": 1.94, "roomiest_hole_radius_in_the_bulk_A": 1.93, "repeat_in_coincidence_cells": 1, "found_by": "A search of 999 trials on interatomic potentials, ranked by the learned PET-MAD, varied the grains' slide, the boundary's number of atoms and its repeat, at the crystal's composition. r²SCAN relaxed the lowest candidates, and this is the lowest of those that ended soundly, or the simplest that ties with it."}, "doubts": ["Some of these results are doubtful; see the notes after them."], "in_the_perfect_crystal": [{"defect": "Ti in place of Si, with one Si vacancy", "searched": {"PET-MAD": {"starts": 53, "forms": 26, "paths": 162}, "r²SCAN": {"forms": 7, "paths": 4, "further_tops_looked_at": 3}}, "forms": [{"form": "A", "Ti": {"neighbours_A": {"Ni": [2.42, 2.42, 2.42, 2.59, 2.62, 2.65, 2.98], "Si": [2.68, 2.8, 2.85, 2.87, 2.96, 3.05, 3.12]}, "next_atom_beyond_those_A": 3.58, "Voronoi_volume_A3": 13.6, "from_the_nearest_Si_site_A": 0.5, "Bader_charge_e": 1.47}, "emptiest_Si_site_before_it_was_emptied": {"neighbours_A": {"Ni": [2.26, 2.31, 2.31, 2.36, 2.39, 2.39], "Si": [2.65, 2.65]}, "next_atom_beyond_those_A": 3.16, "Voronoi_volume_A3": 12.3}, "nearest_atom_to_that_site_now_A": 1.81, "Ti_to_that_A": 4.2, "over_the_lowest_form_eV": {"r²SCAN": 0.0}}, {"form": "B", "Ti": {"neighbours_A": {"Ni": [2.28, 2.35, 2.44, 2.56, 2.58, 2.86], "Si": [2.62, 2.8]}, "next_atom_beyond_those_A": 3.04, "Voronoi_volume_A3": 14.9, "from_the_nearest_Si_site_A": 0.51, "Bader_charge_e": 1.45}, "emptiest_Si_site_before_it_was_emptied": {"neighbours_A": {"Ni": [2.26, 2.31, 2.31, 2.36, 2.39, 2.39], "Si": [2.65, 2.65]}, "next_atom_beyond_those_A": 3.16, "Voronoi_volume_A3": 12.3}, "nearest_atom_to_that_site_now_A": 2.17, "Ti_to_that_A": 2.17, "over_the_lowest_form_eV": {"r²SCAN": 0.07}}, {"form": "C", "Ti": {"neighbours_A": {"Ni": [2.5, 2.61, 2.74, 2.85, 2.89, 3.08, 3.16], "Si": [2.62, 2.74, 2.8, 2.83, 2.94]}, "next_atom_beyond_those_A": 3.34, "Voronoi_volume_A3": 16.4, "from_the_nearest_Si_site_A": 1.27, "Bader_charge_e": 1.46}, "emptiest_Si_site_before_it_was_emptied": {"neighbours_A": {"Ni": [2.26, 2.31, 2.31, 2.36, 2.39, 2.39], "Si": [2.65, 2.65]}, "next_atom_beyond_those_A": 3.16, "Voronoi_volume_A3": 12.3}, "nearest_atom_to_that_site_now_A": 1.6, "Ti_to_that_A": 1.6, "host_atoms_well_off_their_sites": 2, "over_the_lowest_form_eV": {"r²SCAN": 0.43}}], "main_hops": [{"hop": 1, "between_forms": ["one that isn't listed", "one that isn't listed"], "atoms_that_move_A": [["Si", 2.44]], "Si_at_the_top": {"neighbours_A": {"Ni": [2.13, 2.15]}, "next_atom_beyond_those_A": 2.47, "Voronoi_volume_A3": 14.4, "Bader_charge_e": 0.65}, "top_over_the_lowest_form_eV": {"r²SCAN": 1.12}}, {"hop": 2, "between_forms": ["A", "C"], "atoms_that_move_A": [["Si", 2.39], ["Ni", 1.33], ["Ti", 1.07]], "Ti_at_the_top": {"neighbours_A": {"Ni": [2.45, 2.52, 2.55, 2.68, 2.73, 2.97, 3.11], "Si": [2.61, 2.77, 2.79, 2.82, 2.85]}, "next_atom_beyond_those_A": 3.34, "Voronoi_volume_A3": 14.8, "Bader_charge_e": 1.45}, "top_over_its_two_ends_eV": {"r²SCAN": [1.16, 0.73]}, "top_over_the_lowest_form_eV": {"r²SCAN": 1.16}}], "lowest_route_in_any_direction": {"hops_in_a_repeat": 16, "repeat_A": 3.35, "highest_hop": 2, "migration_barrier_eV": {"r²SCAN": 1.16, "PBEsol": 1.19, "RPBE": 1.06}}}], "at_the_boundary": [{"defect": "Ti in place of Si, with one Si vacancy", "searched": {"PET-MAD": {"starts": 146, "forms": 145, "paths": 572}, "r²SCAN": {"forms": 29, "paths": 17, "further_tops_looked_at": 8}}, "forms": [{"form": "A", "Ti": {"height_A": 0.25, "neighbours_A": {"Ni": [2.4, 2.42, 2.6, 2.67, 2.77], "Si": [2.58, 2.69, 2.77, 2.86, 2.96]}, "next_atom_beyond_those_A": 3.03, "Voronoi_volume_A3": 14.3, "from_the_nearest_Si_site_A": 1.13, "Bader_charge_e": 1.44}, "emptiest_Si_site_before_it_was_emptied": {"height_A": 0.97, "neighbours_A": {"Ni": [2.28, 2.29, 2.29, 2.31, 2.33], "Si": [2.5, 2.54, 2.6]}, "next_atom_beyond_those_A": 3.17, "Voronoi_volume_A3": 12.1}, "nearest_atom_to_that_site_now_A": 1.16, "Ti_to_that_A": 3.49, "host_atoms_well_off_their_sites": 1, "over_the_lowest_form_eV": {"r²SCAN": 0.0}}, {"form": "B", "Ti": {"height_A": 0.37, "neighbours_A": {"Ni": [2.44, 2.47, 2.48, 2.48, 2.56, 2.61, 2.72], "Si": [2.47, 2.63, 2.66]}, "next_atom_beyond_those_A": 3.05, "Voronoi_volume_A3": 12.8, "from_the_nearest_Si_site_A": 0.18, "Bader_charge_e": 1.41}, "emptiest_Si_site_before_it_was_emptied": {"height_A": 0.97, "neighbours_A": {"Ni": [2.28, 2.29, 2.29, 2.31, 2.33], "Si": [2.5, 2.54, 2.6]}, "next_atom_beyond_those_A": 3.17, "Voronoi_volume_A3": 12.1}, "nearest_atom_to_that_site_now_A": 2.21, "Ti_to_that_A": 3.89, "over_the_lowest_form_eV": {"r²SCAN": 0.07}}, {"form": "C", "Ti": {"height_A": 0.12, "neighbours_A": {"Ni": [2.36, 2.48, 2.53, 2.66, 2.68, 2.72, 2.82, 2.93, 2.94], "Si": [2.65, 2.85, 2.96, 3.1]}, "next_atom_beyond_those_A": 3.63, "Voronoi_volume_A3": 14.5, "from_the_nearest_Si_site_A": 0.6, "Bader_charge_e": 1.45}, "emptiest_Si_site_before_it_was_emptied": {"height_A": 0.97, "neighbours_A": {"Ni": [2.28, 2.29, 2.29, 2.31, 2.33], "Si": [2.5, 2.54, 2.6]}, "next_atom_beyond_those_A": 3.17, "Voronoi_volume_A3": 12.1}, "nearest_atom_to_that_site_now_A": 1.9, "Ti_to_that_A": 1.9, "over_the_lowest_form_eV": {"r²SCAN": 0.1}}, {"form": "D", "Ti": {"height_A": 0.23, "neighbours_A": {"Ni": [2.4, 2.55, 2.6, 2.6, 2.67, 2.8], "Si": [2.44, 2.56, 2.69]}, "next_atom_beyond_those_A": 3.03, "Voronoi_volume_A3": 14.3, "from_the_nearest_Si_site_A": 0.49, "Bader_charge_e": 1.43}, "antisites": ["Ni on Si, 2.3 Å from the empty site"], "element_of_the_empty_site": "Ni", "emptiest_Si_site_before_it_was_emptied": {"height_A": 0.41, "neighbours_A": {"Ni": [2.31, 2.33, 2.35, 2.35, 2.44, 2.64, 2.64], "Si": [2.5, 2.6, 2.66]}, "next_atom_beyond_those_A": 3.26, "Voronoi_volume_A3": 11.8}, "nearest_atom_to_that_site_now_A": 0.2, "Ti_to_that_A": 3.75, "host_atoms_well_off_their_sites": 1, "over_the_lowest_form_eV": {"r²SCAN": 0.95}}, {"form": "E", "Ti": {"height_A": 1.22, "neighbours_A": {"Ni": [2.49, 2.58, 2.63, 2.74, 2.89, 2.92], "Si": [2.57, 2.6, 2.69, 2.83, 2.99]}, "next_atom_beyond_those_A": 3.36, "Voronoi_volume_A3": 15.7, "from_the_nearest_Si_site_A": 1.91, "Bader_charge_e": 1.42}, "antisites": ["Ti on Ni, 2.3 Å from the empty site"], "atoms_between_sites": ["Ni"], "element_of_the_empty_site": "Si", "emptiest_Si_site_before_it_was_emptied": {"height_A": 0.97, "neighbours_A": {"Ni": [2.28, 2.29, 2.29, 2.31, 2.33], "Si": [2.5, 2.54, 2.6]}, "next_atom_beyond_those_A": 3.17, "Voronoi_volume_A3": 12.1}, "nearest_atom_to_that_site_now_A": 1.26, "Ti_to_that_A": 2.38, "host_atoms_well_off_their_sites": 1, "over_the_lowest_form_eV": {"r²SCAN": 1.01}}, {"form": "F", "Ti": {"height_A": 1.26, "neighbours_A": {"Ni": [2.31, 2.57, 2.63, 2.65, 2.67, 2.8], "Si": [2.49, 2.57, 2.62, 2.62]}, "next_atom_beyond_those_A": 3.09, "Voronoi_volume_A3": 13.6, "from_the_nearest_Si_site_A": 2.0, "Bader_charge_e": 1.38}, "antisites": ["Ni on Si, 4.2 Å from the empty site", "Ti on Ni, 2.6 Å from the empty site"], "element_of_the_empty_site": "Si", "emptiest_Si_site_before_it_was_emptied": {"height_A": 0.41, "neighbours_A": {"Ni": [2.31, 2.33, 2.35, 2.35, 2.44, 2.64, 2.64], "Si": [2.5, 2.6, 2.66]}, "next_atom_beyond_those_A": 3.26, "Voronoi_volume_A3": 11.8}, "nearest_atom_to_that_site_now_A": 2.2, "Ti_to_that_A": 2.86, "host_atoms_well_off_their_sites": 1, "over_the_lowest_form_eV": {"r²SCAN": 1.11}}, {"form": "G", "Ti": {"height_A": 1.23, "neighbours_A": {"Ni": [2.38, 2.48, 2.59, 2.6, 2.79, 2.9], "Si": [2.58, 2.6, 2.62, 2.67, 2.95]}, "next_atom_beyond_those_A": 3.36, "Voronoi_volume_A3": 13.8, "from_the_nearest_Si_site_A": 2.1, "Bader_charge_e": 1.37}, "antisites": ["Ni on Si, 2.3 Å from the empty site", "Ti on Ni, 2.6 Å from the empty site"], "atoms_between_sites": ["Ni"], "element_of_the_empty_site": "Ni", "emptiest_Si_site_before_it_was_emptied": {"height_A": 0.97, "neighbours_A": {"Ni": [2.28, 2.29, 2.29, 2.31, 2.33], "Si": [2.5, 2.54, 2.6]}, "next_atom_beyond_those_A": 3.17, "Voronoi_volume_A3": 12.1}, "nearest_atom_to_that_site_now_A": 1.14, "Ti_to_that_A": 2.19, "host_atoms_well_off_their_sites": 2, "over_the_lowest_form_eV": {"r²SCAN": 1.14}}], "main_hops": [{"hop": 1, "between_forms": ["F", "D"], "atoms_that_move_A": [["Ti", 2.4], ["Si", 0.83]], "Ti_at_the_top": {"height_A": 0.7, "neighbours_A": {"Ni": [2.4, 2.54, 2.63, 2.67, 2.87], "Si": [2.48, 2.49, 2.55, 2.66, 3.04]}, "next_atom_beyond_those_A": 3.19, "Voronoi_volume_A3": 14.8, "Bader_charge_e": 1.38}, "top_over_its_two_ends_eV": {"r²SCAN": [0.15, 0.31]}, "top_over_the_lowest_form_eV": {"r²SCAN": 1.26}}, {"hop": 2, "between_forms": ["B", "one that isn't listed"], "atoms_that_move_A": [["Si", 3.15]], "Si_at_the_top": {"height_A": 1.65, "neighbours_A": {"Ni": [2.15, 2.16, 2.52], "Si": [2.33, 2.43]}, "next_atom_beyond_those_A": 2.73, "Voronoi_volume_A3": 13.5, "Bader_charge_e": 0.47}, "top_over_the_lowest_form_eV": {"r²SCAN": 2.03}}, {"hop": 3, "between_forms": ["E", "G"], "atoms_that_move_A": [["Ni", 2.47]], "Ni_at_the_top": {"height_A": 0.2, "neighbours_A": {"Si": [2.1, 2.41, 2.59, 2.74], "Ti": [2.35], "Ni": [2.36, 2.47, 2.6]}, "next_atom_beyond_those_A": 3.02, "Voronoi_volume_A3": 12.9, "Bader_charge_e": -0.52}, "top_over_its_two_ends_eV": {"r²SCAN": [1.03, 0.91]}, "top_over_the_lowest_form_eV": {"r²SCAN": 2.04}}], "lowest_route_along_[001]": {"hops_in_a_repeat": 24, "repeat_A": {"[001]": 5.57, "[1-10]": 6.11}, "highest_hop": 3, "migration_barrier_eV": {"r²SCAN": 2.04, "PBEsol": 2.05, "RPBE": 1.78}}, "lowest_route_along_[1-10]": {"hops_in_a_repeat": 24, "repeat_A": {"[001]": 5.57, "[1-10]": 6.11}, "highest_hop": 3, "migration_barrier_eV": {"r²SCAN": 2.04, "PBEsol": 2.05, "RPBE": 1.78}}}], "result": {"in the perfect crystal": {"migration_barrier_eV": {"r²SCAN": 1.16, "PBEsol": 1.19, "RPBE": 1.06}}, "along [001]": {"migration_barrier_eV": {"r²SCAN": 2.04, "PBEsol": 2.05, "RPBE": 1.78}}, "along [1-10]": {"migration_barrier_eV": {"r²SCAN": 2.04, "PBEsol": 2.05, "RPBE": 1.78}}, "segregation_energy_eV_negative_if_bound": {"r²SCAN": -1.53, "PBEsol": -1.5, "RPBE": -1.31}, "easiest_top_over_the_lowest_state_in_the_perfect_crystal_eV": {"r²SCAN": 0.51, "PBEsol": 0.55, "RPBE": 0.47}, "easiest_direction_less_the_perfect_crystal_eV": {"r²SCAN": 0.88, "PBEsol": 0.86, "RPBE": 0.72}, "agreement": "The methods agree on the sign. In r²SCAN, PBEsol and RPBE the migration barrier is higher along the boundary. They span 0.16 eV, or 18% of the largest.", "with_the_segregation_energy_counted": {"about": "That difference plus the segregation energy is the change in the activation energy of the flux that this defect carries, while it's dilute and in equilibrium with the perfect crystal. A strongly bound one soon fills its sites, and then gains less. Another defect may carry more.", "easiest_direction_less_the_perfect_crystal_eV": {"r²SCAN": -0.65, "PBEsol": -0.64, "RPBE": -0.6}, "agreement": "The methods agree on the sign. In r²SCAN, PBEsol and RPBE that flux has a lower activation energy along the boundary. They span 0.05 eV, or 8% of the largest."}, "log10_rates": {"about": "The common logarithm of (kT/h) exp(−E/kT), per second, with that migration barrier as E. The prefactor is assumed, and entropies and correlation are left out, so it may be off by a few powers of ten. It's for a defect that is already there.", "at_100_C": {"easiest direction": {"r²SCAN": -14.7, "PBEsol": -14.8, "RPBE": -11.2, "spread": 3.6}, "perfect crystal": {"r²SCAN": -2.8, "PBEsol": -3.2, "RPBE": -1.4, "spread": 1.8}}, "at_400_C": {"easiest direction": {"r²SCAN": -2.1, "PBEsol": -2.2, "RPBE": -0.2, "spread": 2.0}, "perfect crystal": {"r²SCAN": 4.5, "PBEsol": 4.2, "RPBE": 5.2, "spread": 1.0}}}}, "structures": {"of": "Ti in place of Si, with one Si vacancy, at the boundary, relaxed in r²SCAN", "cell_A": [[5.5689, 6.1081, 0.0], [-5.5689, 6.1081, 0.0], [0.0, 0.0, 25.0817]], "boundary_at_z_A": 12.54, "symbols": "Ni Ni Ni Ni Ni Ni Ni Ni Ni Ni Ni Ni Si Si Si Si Si Si Si Si Si Si Si Si Ni Ni Ni Ni Ni Ni Ni Ni Ni Ni Ni Ni Ni Ni Ni Ni Ni Ni Ni Ni Ni Ni Ni Ni Ni Ni Ni Ni Ni Ni Ni Ni Ni Ni Ni Ni Ni Ni Ni Ni Ni Ni Ni Ni Ni Ni Ni Ni Ni Ni Ni Ni Ni Ni Ni Ni Ni Ni Ni Ni Si Si Si Si Si Si Si Si Si Si Si Si Si Si Si Si Si Si Si Si Si Si Si Si Si Si Si Si Si Si Si Si Si Si Si Si Si Si Si Si Si Si Si Si Si Si Si Si Si Si Si Si Si Si Si Si Si Si Ti", "lowest_form_A": [[5.26, 5.53, 0.01], [3.11, 4.83, 1.3], [0.39, 1.62, 1.34], [3.17, 4.68, 23.75], [0.33, 1.78, 23.78], [2.47, 2.48, 25.08], [5.26, 11.64, 0.01], [3.11, 10.94, 1.3], [0.39, 7.73, 1.34], [3.17, 10.78, 23.75], [0.33, 7.89, 23.78], [2.47, 8.59, 25.08], [4.61, 3.31, 0.41], [3.81, 0.9, 0.97], [0.95, 5.47, 1.93], [3.74, 2.42, 23.15], [1.02, 3.96, 24.11], [1.82, 0.26, 24.67], [4.61, 9.42, 0.41], [3.81, 7.01, 0.97], [0.95, 11.58, 1.93], [3.74, 8.52, 23.15], [1.02, 10.06, 24.11], [1.82, 6.37, 24.67], [5.23, 3.76, 2.75], [2.46, 0.79, 2.88], [0.35, 5.92, 4.18], [3.14, 2.94, 4.23], [5.24, 1.96, 5.58], [2.46, 5.07, 5.61], [0.36, 4.08, 6.96], [3.14, 1.09, 7.06], [5.21, 0.13, 8.36], [2.46, 3.24, 8.42], [0.37, 2.26, 9.7], [3.13, 5.37, 9.87], [2.42, 1.39, 11.28], [5.24, 4.3, 11.24], [3.02, 3.78, 12.63], [0.32, 0.58, 12.57], [2.4, 1.24, 13.91], [5.2, 4.42, 13.81], [0.35, 2.33, 15.32], [3.08, 5.23, 15.18], [5.21, 0.16, 16.71], [2.44, 3.15, 16.67], [0.33, 4.12, 18.01], [3.12, 1.01, 18.11], [5.22, 2.0, 19.45], [2.44, 4.98, 19.49], [0.34, 5.98, 20.86], [3.12, 2.85, 20.89], [5.24, 3.84, 22.21], [2.44, 0.7, 22.34], [5.23, 9.87, 2.74], [2.46, 6.9, 2.87], [0.35, 12.03, 4.18], [3.13, 9.04, 4.21], [5.24, 8.06, 5.55], [2.46, 11.18, 5.6], [0.35, 10.19, 6.98], [3.13, 7.19, 7.02], [5.25, 6.21, 8.38], [2.47, 9.35, 8.39], [0.34, 8.32, 9.79], [3.15, 11.5, 9.82], [2.42, 7.51, 11.22], [5.27, 10.39, 11.2], [3.13, 9.75, 12.5], [-1.01, 7.99, 12.7], [2.54, 7.42, 13.85], [5.09, 10.49, 13.92], [0.33, 8.33, 15.13], [3.06, 11.36, 15.42], [5.22, 6.26, 16.69], [2.4, 9.23, 16.73], [0.32, 10.22, 18.05], [3.1, 7.1, 18.1], [5.23, 8.12, 19.49], [2.44, 11.1, 19.54], [0.33, 12.09, 20.87], [3.12, 8.96, 20.91], [5.24, 9.95, 22.2], [2.43, 6.81, 22.34], [1.9, 3.08, 2.25], [4.67, 1.54, 3.29], [3.72, 5.17, 3.66], [0.95, 3.66, 4.67], [1.88, 1.23, 5.13], [4.66, 5.8, 6.1], [3.73, 3.36, 6.52], [0.95, 1.82, 7.48], [1.86, 5.49, 7.92], [4.67, 3.96, 8.98], [3.72, 1.55, 9.42], [1.9, 3.63, 10.7], [6.47, -0.03, 10.24], [3.76, 5.86, 12.28], [0.98, 2.83, 13.02], [4.61, 0.46, 14.46], [3.68, 2.98, 14.72], [0.92, 4.59, 15.68], [1.84, 0.89, 16.19], [4.64, 2.41, 17.11], [3.68, 4.86, 17.53], [0.92, 0.28, 18.6], [1.85, 2.73, 18.96], [4.64, 4.27, 19.96], [3.72, 0.59, 20.41], [0.93, 2.1, 21.43], [1.89, 4.58, 21.79], [4.68, 0.02, 22.83], [1.89, 9.19, 2.25], [4.67, 7.64, 3.28], [3.72, 11.27, 3.65], [0.94, 9.77, 4.67], [1.86, 7.34, 5.12], [4.65, 11.91, 6.1], [3.73, 9.46, 6.47], [0.92, 7.95, 7.52], [1.86, 11.6, 7.91], [4.66, 10.09, 8.9], [3.71, 7.61, 9.28], [0.91, 12.18, 10.35], [1.84, 9.8, 10.59], [4.57, 8.23, 11.57], [3.91, 11.97, 12.09], [1.03, 8.81, 12.76], [1.77, 11.27, 13.46], [4.66, 6.72, 14.5], [3.66, 9.08, 14.84], [0.85, 10.6, 15.77], [1.88, 6.97, 16.07], [4.61, 8.51, 17.21], [3.69, 10.95, 17.61], [0.92, 6.38, 18.58], [1.85, 8.83, 18.99], [4.65, 10.37, 19.96], [3.71, 6.69, 20.41], [0.92, 8.21, 21.42], [1.88, 10.69, 21.8], [4.67, 6.13, 22.84], [1.11, 5.78, 12.79]], "top_of_the_easiest_route_A": [[5.26, 5.53, 0.01], [3.11, 4.83, 1.3], [0.39, 1.62, 1.34], [3.17, 4.68, 23.75], [0.33, 1.78, 23.78], [2.47, 2.48, 25.08], [5.26, 11.64, 0.01], [3.11, 10.94, 1.3], [0.39, 7.73, 1.34], [3.17, 10.78, 23.75], [0.33, 7.89, 23.78], [2.47, 8.59, 25.08], [4.61, 3.31, 0.41], [3.81, 0.9, 0.97], [0.95, 5.47, 1.93], [3.74, 2.42, 23.15], [1.02, 3.96, 24.11], [1.82, 0.26, 24.67], [4.61, 9.42, 0.41], [3.81, 7.01, 0.97], [0.95, 11.58, 1.93], [3.74, 8.52, 23.15], [1.02, 10.06, 24.11], [1.82, 6.37, 24.67], [5.21, 3.77, 2.74], [2.45, 0.8, 2.87], [0.33, 5.93, 4.18], [3.12, 2.95, 4.21], [5.22, 1.97, 5.57], [2.43, 5.08, 5.6], [0.31, 4.11, 6.97], [3.11, 1.11, 7.01], [5.19, 0.14, 8.39], [2.41, 3.29, 8.39], [0.34, 2.29, 9.68], [3.09, 5.41, 9.8], [2.3, 1.4, 11.19], [5.16, 4.4, 11.24], [3.02, 3.67, 12.67], [0.34, 0.53, 12.55], [2.59, 1.18, 13.76], [5.14, 4.5, 13.88], [0.45, 2.35, 15.32], [3.09, 5.27, 15.34], [5.23, 0.18, 16.7], [2.45, 3.19, 16.74], [0.34, 4.14, 18.04], [3.14, 1.01, 18.12], [5.25, 2.01, 19.48], [2.47, 4.99, 19.52], [0.35, 5.98, 20.87], [3.15, 2.86, 20.91], [5.25, 3.84, 22.21], [2.45, 0.7, 22.34], [5.22, 9.88, 2.74], [2.45, 6.91, 2.87], [0.33, 12.03, 4.16], [3.11, 9.06, 4.21], [5.21, 8.08, 5.54], [2.43, 11.2, 5.58], [0.32, 10.2, 6.96], [3.11, 7.21, 7.0], [5.23, 6.24, 8.32], [2.41, 9.36, 8.44], [0.25, 8.38, 9.8], [3.07, 11.47, 9.85], [2.54, 7.51, 11.16], [5.19, 10.46, 11.15], [3.16, 9.69, 12.53], [0.52, 7.85, 12.34], [1.43, 5.56, 12.51], [5.24, 10.58, 13.82], [0.32, 8.42, 15.33], [3.2, 11.44, 15.27], [5.31, 6.27, 16.69], [2.49, 9.21, 16.63], [0.37, 10.24, 18.04], [3.17, 7.13, 18.19], [5.25, 8.12, 19.52], [2.46, 11.1, 19.53], [0.36, 12.09, 20.88], [3.14, 8.96, 20.9], [5.25, 9.94, 22.2], [2.44, 6.81, 22.35], [1.89, 3.08, 2.25], [4.66, 1.54, 3.29], [3.7, 5.17, 3.64], [0.92, 3.67, 4.67], [1.84, 1.24, 5.1], [4.62, 5.81, 6.08], [3.7, 3.38, 6.49], [0.92, 1.85, 7.45], [1.81, 5.53, 7.91], [4.62, 4.01, 8.92], [3.59, 1.5, 9.26], [0.85, 6.18, 10.38], [1.8, 3.75, 10.69], [0.98, 2.74, 13.05], [3.72, 5.85, 12.34], [4.96, 0.64, 14.16], [3.71, 2.97, 14.81], [0.93, 4.61, 15.7], [1.96, 0.91, 16.13], [4.62, 2.44, 17.2], [3.73, 4.9, 17.57], [0.96, 0.3, 18.61], [1.87, 2.74, 18.99], [4.67, 4.27, 19.96], [3.73, 0.6, 20.42], [0.95, 2.1, 21.44], [1.9, 4.58, 21.8], [4.68, 0.02, 22.83], [1.88, 9.19, 2.25], [4.65, 7.65, 3.28], [3.71, 11.28, 3.64], [0.92, 9.78, 4.66], [1.84, 7.35, 5.11], [4.62, 11.92, 6.09], [3.67, 9.48, 6.5], [0.89, 7.96, 7.52], [1.84, 11.6, 7.9], [4.6, 10.1, 8.9], [3.72, 7.64, 9.25], [0.84, 12.16, 10.27], [1.77, 9.74, 10.79], [4.61, 8.24, 11.59], [3.74, 11.92, 12.18], [4.25, 2.31, 11.52], [1.7, 11.13, 13.42], [4.65, 6.75, 14.51], [3.85, 9.15, 14.78], [0.96, 10.65, 15.74], [1.85, 6.96, 16.33], [4.67, 8.51, 17.21], [3.7, 10.96, 17.55], [0.93, 6.39, 18.61], [1.88, 8.86, 18.96], [4.65, 10.38, 19.95], [3.74, 6.69, 20.45], [0.94, 8.21, 21.44], [1.9, 10.68, 21.8], [4.68, 6.13, 22.84], [2.25, 7.47, 13.88]]}, "notes_on_the_results": {"doubts": ["For Ti in place of Si, with one Si vacancy, at the boundary: its route along [001] passes a form with an atom on another element's site, and such routes weren't sought systematically.", "For Ti in place of Si, with one Si vacancy, at the boundary: its route along [1-10] passes a form with an atom on another element's site, and such routes weren't sought systematically."]}, "run_times": ["search for forms and paths on the learned potential PET-MAD, 2 runs (143 atoms): 39 to 3,338 s each on 16 vCPUs (AMD EPYC, Intel Xeon).", "r²SCAN relaxations of forms, paths and saddles in the DFT code, 19 runs (143 atoms): 10 to 117 s each on one H100.", "force constants on the learned potential PET-MAD, from which DFT's optimiser starts, 15 runs (143 atoms): 53 to 225 s each on 8 vCPUs (AMD EPYC, AMD EPYC 9755, Intel Xeon).", "search for forms and paths on the learned potential PET-MAD, 20 runs (95 to 143 atoms): 2 to 1,082 s each on 8 vCPUs (AMD EPYC, AMD EPYC 9755, Intel Xeon).", "r²SCAN single point, with a search for lower electronic states, in the DFT code, 10 runs (143 atoms): 39 to 51 s each on one H100.", "PBEsol stresses of the perfect crystal, for its lattice, in the DFT code (8 atoms): 54 s on 16 vCPUs (AMD EPYC).", "PBEsol single point, with a search for lower electronic states, in the DFT code, 3 runs (143 atoms): 22 to 29 s each on one H100.", "RPBE stresses of the perfect crystal, for its lattice, in the DFT code (8 atoms): 49 s on 16 vCPUs (AMD EPYC).", "RPBE single point, with a search for lower electronic states, in the DFT code, 3 runs (143 atoms): 21 to 25 s each on one H100.", "r²SCAN single point, with a search for lower electronic states, in the DFT code (144 atoms): 32 s on one H200.", "PBEsol single point, with a search for lower electronic states, in the DFT code (144 atoms): 21 s on one H200.", "RPBE single point, with a search for lower electronic states, in the DFT code (144 atoms): 19 s on one H200.", "r²SCAN relaxations of forms, paths and saddles in the DFT code, 10 runs (95 atoms): 202 to 866 s each on 8 vCPUs (AMD EPYC, AMD EPYC 9755, Intel Xeon).", "r²SCAN single point, with a search for lower electronic states, in the DFT code, 6 runs (95 to 96 atoms): 413 to 778 s each on 8 vCPUs (AMD EPYC, AMD EPYC 9755).", "PBEsol single point, with a search for lower electronic states, in the DFT code, 4 runs (95 to 96 atoms): 172 to 309 s each on 8 vCPUs (AMD EPYC, AMD EPYC 9755).", "RPBE single point, with a search for lower electronic states, in the DFT code, 4 runs (95 to 96 atoms): 156 to 326 s each on 8 vCPUs (AMD EPYC, AMD EPYC 9755)."]}